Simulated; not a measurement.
{"property": "local vibrational modes of a defect", "host": "silicon", "formula": "Si", "defect": "Bi on a site of Si paired with an interstitial N", "symbol": "Bi_Si–N_i", "charge": "+2", "space_group_of_the_host": "Fd-3m", "series": ["Local modes of an interstitial N paired with another defect, in silicon", "Local modes of Bi_Si–N_i in silicon, by charge", "Local modes of Bi_Si–N_i(+2) across hosts"], "method": "Every value is calculated by DFT, and not measured, in the plane-wave PAW program VASP 6.6.1, and is in the meta-GGA r²SCAN unless it's under another method's name. The cell has 216 sites, on the lattice of r²SCAN in our DFT code, with one mean-value k-point, a cutoff of 500 eV and the PAW files Bi_d_GW, N_GW_new and Si. Its charge has a uniform background, and its forces no correction for that. Each run began with a rough one in PBEsol, from neutral atoms, whose mismatch in charge can set off a BRMIX warning there. The form and spin that it starts from were the lowest at this charge in HSE06, in a search of many sites, shapes and spins in our DFT code, on an earlier build, in which this charge is stable for some Fermi levels. That leaves out states whose carrier spreads into the host's bands. Such a search misses a lower form in about 4% of cases. r²SCAN relaxed that start, and moved the light atom (N#1) by ±0.02 Å along three axes. The other force constants began as the perfect supercell's in r²SCAN, with guessed springs for new bonds. Those that a local mode needs were then calculated, by further moves along it, until at least 95% of it lay along calculated moves. That analysis is by our own code. To compare methods, r²SCAN, the screened hybrid HSE06 and the GGAs PBEsol and RPBE were each set to relax the defect in a cell of 64 sites with one k-point, and to move it there along the highest of those modes, up to three (only the highest of a degenerate set), allowing for a small change in their shape. All keep that one lattice. Each method's own would change its values. There is no dispersion term, spin–orbit coupling, temperature or zero-point expansion of the lattice.", "lab_check": "For modes of heavier atoms, r²SCAN passed a check against 45 measured lines in semiconductors, with none in an oxide. It found no mode for one. Its harmonic values of the rest were 2.0% off on average and 9% at worst, and its changes between defects in one host were 8% off, with the right sign in 269 of the 270 that were over 3%. HSE06 was about 2% off, and PBEsol and RPBE 3 to 4% too low. Over both H and heavier atoms, 45 isotope shifts were 4.6% off. Most of the measured lines were read in abstracts, reviews and tables, and no mode in a gap of the host's bands was among them.", "known_error": "In four defects in silicon, a 2×2×2 k-mesh changed the local modes in this cell by at most 1.3%. But it changed the two of H beside Pt by 6% and 25%, and H beside Ag didn't converge on it, so a defect with a deep level and a soft bond can be much further off. Harder PAW files at 950 eV changed 115 defects' modes by 0.5% on average and 7% at most. Moving every atom changed three defects' by at most 0.2%. A mode near a band's edge can count as local in one cell and not in another, and one can be missed if it's weakly localised, above all in a gap, or if it lies mostly on a displaced neighbour. Under 1,000 cm⁻¹ HSE06's values, which come from its forces, are now and then rough. ", "definitions": "A local mode here lies outside the perfect crystal's phonon bands (over 1% above their top, or in a gap and 2.5% clear of them), and has at least 30% of its kinetic energy on the light atoms and their neighbours. The defect's other atoms may have modes of their own, which are given apart, and only where they were calculated and lie over 2% above the bands. The point group is that of the atoms within about 3 Å of the defect, to 0.05 Å. Modes that it makes degenerate are given as one, at their mean, since the cell's shape and its k-points can split them, and can lower the point group too. Wavenumbers are harmonic unless they're called anharmonic, and are for each element's commonest isotope. Whether a mode shows in infrared absorption or Raman scattering isn't calculated. A light atom's force constants and own wavenumbers are with every other atom held, along its three principal axes, and aren't lines of a spectrum. Its quartiles are those of the wavenumbers among which its kinetic energy along that axis is shared once all atoms move. Inside the host's bands these are rough, since they rest mostly on the perfect crystal's force constants, and are no sharp lines. A small v is a vacancy.", "notes": ["In the search this charge was not stable in r²SCAN, so it may not occur in equilibrium."], "structure_in_r²SCAN": {"shape": "One N lies between the sites, with 3 Si at 1.71 to 1.78 Å. One Bi lies 0.30 Å from a 4-fold site of Si, with 4 Si at 2.64 to 2.78 Å. Those two atoms are 3.84 Å apart.", "point_group": "Cs", "atoms_Å": {"N#1": "0.000 0.000 0.000", "Si#2": "0.197 -0.201 1.684", "Si#3": "1.118 -1.113 -0.729", "Si#4": "-1.201 1.201 -0.526", "Bi#5": "2.597 -2.606 1.089"}, "largest_force_left_eV/Å": 0.008}, "electrons_in_r²SCAN": {"net_spin_μB": 0, "least_gap_within_one_spin_at_the_k_point_eV": 0.52, "energies_of_other_net_spins_above_it_unrelaxed_with_64_sites_and_one_k_point_eV": {"2 μB": 0.77}}, "top_of_the_host's_phonon_bands_in_r²SCAN": "519 cm⁻¹, from the force constants of a perfect cell of 216 sites.", "local_modes": [{"r²SCAN_wavenumber_cm⁻¹": 882, "degeneracy": 1, "lies": "70% above the host's phonon bands", "shares_of_its_kinetic_energy": {"N#1": 0.76, "Si#2": 0.14, "Si#3": 0.05, "Si#4": 0.05}, "moves_for_a_longest_of_1": {"N#1": "0.56 -0.56 0.61", "Si#2": "-0.03 0.03 -0.31", "Si#3": "-0.12 0.12 0.07", "Si#4": "-0.11 0.12 -0.06"}, "changes_of_bonds_with_those_moves": {"N#1–Si#2": -1.04, "N#1–Si#3": -0.65, "N#1–Si#4": 1.11}, "direction_of_N#1's_move": "2° from a ⟨111⟩ direction", "isotopes_in_r²SCAN": [{"change": "¹⁵N in place of ¹⁴N at N#1", "wavenumber_cm⁻¹": 860, "shift_cm⁻¹": -22.3}, {"change": "³⁰Si in place of ²⁸Si at Si#2", "wavenumber_cm⁻¹": 878, "shift_cm⁻¹": -3.8}], "by_method_with_64_sites_and_one_k_point_cm⁻¹": {"r²SCAN": 886, "HSE06": 891, "PBEsol": 886, "RPBE": 877}, "methods'_range_as_%_of_their_mean": 1.6}, {"r²SCAN_wavenumber_cm⁻¹": 848, "degeneracy": 1, "lies": "63% above the host's phonon bands", "shares_of_its_kinetic_energy": {"N#1": 0.75, "Si#2": 0.12, "Si#3": 0.11}, "moves_for_a_longest_of_1": {"N#1": "-0.46 0.45 0.77", "Si#2": "-0.02 0.02 -0.29", "Si#3": "0.16 -0.16 -0.13", "Si#4": "0.08 -0.08 0.02"}, "changes_of_bonds_with_those_moves": {"N#1–Si#2": -0.94, "N#1–Si#3": 1.17, "N#1–Si#4": -0.5}, "direction_of_N#1's_move": "15° from a ⟨111⟩ direction", "isotopes_in_r²SCAN": [{"change": "¹⁵N in place of ¹⁴N at N#1", "wavenumber_cm⁻¹": 826, "shift_cm⁻¹": -21.3}], "by_method_with_64_sites_and_one_k_point_cm⁻¹": {"r²SCAN": 864, "HSE06": 876, "PBEsol": 830, "RPBE": 825}, "methods'_range_as_%_of_their_mean": 6.0}, {"r²SCAN_wavenumber_cm⁻¹": 535, "degeneracy": 1, "lies": "3% above the host's phonon bands", "motion": "It's mostly a motion of other atoms, with under a tenth of its kinetic energy on N#1.", "shares_of_its_kinetic_energy": {"Si#4": 0.33, "Si#3": 0.27, "Si#2": 0.14, "N#1": 0.03}, "moves_for_a_longest_of_1": {"N#1": "0.18 -0.16 0.34", "Si#2": "-0.01 -0.14 0.64", "Si#3": "0.51 -0.51 -0.55", "Si#4": "-0.65 0.62 -0.44"}, "changes_of_bonds_with_those_moves": {"N#1–Si#2": 0.27, "N#1–Si#3": 0.81, "N#1–Si#4": 1.31}, "isotopes_in_r²SCAN": [{"change": "¹⁵N in place of ¹⁴N at N#1", "wavenumber_cm⁻¹": 534, "shift_cm⁻¹": -0.5}], "by_method_with_64_sites_and_one_k_point_cm⁻¹": {"r²SCAN": 544, "HSE06": 549, "PBEsol": 535, "RPBE": 534}, "methods'_range_as_%_of_their_mean": 2.8}], "light_atoms_in_r²SCAN": [{"atom": "N#1", "neighbours_Å": {"Si#2": 1.707, "Si#3": 1.738, "Si#4": 1.778}, "principal_axes": [{"axis": "-0.65 0.66 -0.38", "force_constant_eV/Å²": 31.6, "own_wavenumber_cm⁻¹": 783, "quartiles_cm⁻¹": [850, 880, 880]}, {"axis": "0.27 -0.26 -0.93", "force_constant_eV/Å²": 28.3, "own_wavenumber_cm⁻¹": 741, "quartiles_cm⁻¹": [450, 850, 850]}, {"axis": "0.71 0.71 0.01", "force_constant_eV/Å²": 3.5, "own_wavenumber_cm⁻¹": 261, "quartiles_cm⁻¹": [190, 270, 270]}]}], "bonds_by_method_with_64_sites_and_one_k_point_Å": {"mean from N#1 to Si#2 and Si#3": {"r²SCAN": 1.719, "HSE06": 1.716, "PBEsol": 1.73, "RPBE": 1.732}}, "host_crystal": {"primitive_cell_Å": ["0.0000 2.7221 -2.7221", "-2.7221 -2.7221 0.0000", "0.0000 2.7221 2.7221"], "supercell_matrices": {"216 sites": [[-3, -6, -3], [-3, 0, 3], [-3, 0, -3]], "64 sites": [[-2, -4, -2], [-2, 0, 2], [-2, 0, -2]]}}, "run_times": ["r²SCAN relaxation, force constants and local modes, in VASP, in the main cell (217 atoms): 4,557 s on 32 vCPUs (AMD EPYC).", "r²SCAN relaxation and displacements, in VASP, in the small cell (65 atoms): 487 s on 16 vCPUs (AMD EPYC).", "HSE06 relaxation and displacements, in VASP, in the small cell (65 atoms): 1,250 s on 16 vCPUs (AMD EPYC).", "PBEsol relaxation and displacements, in VASP, in the small cell (65 atoms): 292 s on 16 vCPUs (AMD EPYC).", "RPBE relaxation and displacements, in VASP, in the small cell (65 atoms): 233 s on 16 vCPUs (Intel Xeon).", "r²SCAN single point at another spin, in VASP, in the small cell (65 atoms): 95 s on 16 vCPUs (AMD EPYC)."]}